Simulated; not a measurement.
{"formula": "Ba2MoO5", "space_group": "Pna2_1", "property": "orbital make-up of the electronic states", "method": {"name": "r²SCAN, with Löwdin's projections of the states", "program": "our DFT code", "known_error": "In our tests on 61 crystals, our DFT code and VASP agreed within 0.05 eV on a centre and 1 point on a share nine times in ten, but another choice of orbitals often changes a share by 10 to 60% of itself, and typically moves a centre by 0.1 eV, or by 0.3 for an early metal's d and 0.7 for a metal's p."}, "notes": ["Our DFT code projects the states on free atoms' orbitals, made orthogonal by Löwdin's method, and our own script averages over energy, so counts and shares are approximate.", "A shell's centre is the mean energy of the middle 80% of its filled states, over all its element's atoms, and its marks are the means around their 10% and 90% points. Its count includes its share of the bonds, so a formally empty shell has one too.", "What a shell has below the lowest energy that is counted, as in the 2s bands of N, O and F, is left out, so its count can be short.", "Energies are from the valence-band top, and states are counted down to −12 eV, or −17 for Ba 5p. A shell may have gaps between its marks, so its centre is a mean and needn't be a level. Weight in a distant band can pull a mark far out, and the centre too.", "The shares of the highest filled and the lowest empty state are means over any states that are degenerate with them. Those within 0.3 eV can differ, since a flatter band nearby can outweigh that state.", "The rest of the states lies in shells that aren't named, such as most elements' outer s, or in no orbital, as between the atoms. Most metals' empty p shells aren't projected on, so their neighbours' counts and shares take in part of that weight.", "The empty d shell of Ba is projected on for the shares, and not for the counts.", "The d shell of Ba is wide enough to take in part of the neighbours' states, so its weight in the filled states can be too high.", "These states are calculated without spin–orbit coupling, which would split Ba 5p.", "The remaining notes are on the crystal's structure and ground state.", "In a wide-gap oxide of Ti, V, Nb, Ta, Mo or W, the gap in r²SCAN is typically 0 to 15% below the measured edge of absorption, by our tests."], "structure": {"cell": {"a": 7.477, "b": 11.368, "c": 5.826}, "sites": [["Ba", "4a", 0.0229, 0.2123, 0.0045], ["Ba", "4a", 0.1901, 0.4157, 0.5], ["Mo", "4a", 0.1894, 0.0691, 0.5054], ["O", "4a", 0.0139, 0.0029, 0.716], ["O", "4a", 0.0355, 0.1959, 0.4755], ["O", "4a", 0.1638, 0.6192, 0.2281], ["O", "4a", 0.1821, 0.6138, 0.7467], ["O", "4a", 0.2251, 0.41, 0.9716]], "relaxed_in": "r²SCAN", "starting_structure": "a guess, made by putting other elements into another crystal's structure, and relaxing or resizing it with learned potentials"}, "values": {"filled_shells": {"Ba 5p": {"electrons_per_atom": 5.9, "centre_eV": -10.61, "lower_mark_eV": -11.0, "upper_mark_eV": -9.5}, "Mo 4d": {"electrons_per_atom": 3.4, "centre_eV": -4.0, "lower_mark_eV": -4.7, "upper_mark_eV": -3.2}, "O 2p": {"electrons_per_atom": 5.0, "centre_eV": -2.0, "lower_mark_eV": -4.2, "upper_mark_eV": -0.4}}, "shares_within_0.3_eV_of_the_valence_band_top_percent": {"O 2p": 94, "Ba 5d": 3, "Mo 4d": 1, "the rest": 2}, "shares_within_0.3_eV_of_the_conduction_band_bottom_percent": {"Mo 4d": 58, "O 2p": 29, "Ba 5d": 9, "the rest": 4}, "shares_of_the_highest_filled_state_percent": {"O 2p": 95, "Ba 5d": 2, "Mo 4d": 1, "the rest": 2}, "shares_of_the_lowest_empty_state_percent": {"Mo 4d": 59, "O 2p": 31, "Ba 5d": 6, "the rest": 5}}, "ground_state": {"method": "r²SCAN", "program": "our DFT code", "energy_above_hull_meV_per_atom": 0, "magnetic_order": "none"}, "notes_on_the_results": {"notes": ["The highest energy at which Ba 5p holds most of the states is −10.20 eV, and the next band begins 5.35 eV above that."]}, "run_times": {"this_property": ["Our DFT code, r²SCAN single point with density of states, 2 runs (32 atoms, 60 k-points, 400-point k-mesh for the density of states): 2.2 to 4.0 min each on 16 vCPUs.", "Of these, the runs added for the analysis of the shells (methods run: r²SCAN) used 35 vCPU-minutes.", "Of these, the runs added for the analysis of the band edges (methods run: r²SCAN) used 64 vCPU-minutes.", "A calculation may also rest on runs that weren't added for it."]}}